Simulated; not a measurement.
{"series": "Reactions of SiH3N(CH3)2 in the gas: insertion at Si–H", "what_changes": "the other molecule", "about": "These values are gathered from the members' own records, and the series may have further members that aren't given here. A pair of members is compared in the methods that have both. The methods disagree on it if two put it in opposite orders, each by more than any stated margin, and it's otherwise too close to tell if one is within that margin. Signs are counted likewise. A percentage is null where the mean size is within the margin. Agreement between methods doesn't show that they're right.", "quantities": [{"quantity": "the reaction's enthalpy at 298 K, in kJ/mol", "methods_and_checks": ["Single points in def2-TZVPD in PySCF, on ωB97X-D3(BJ) structures (or in a few cases ωB97X-V's) that the learned potential OrbMol-v2 proposed, with harmonic thermal terms. Each is one reaction of free molecules in the gas, which was listed by rule, and the pair may react faster in another way. Against measurements on small molecules, ωB97M-V missed three of our five marks. Its reaction enthalpies are off by 7 kJ/mol on average (8%) in 27 cases with no transition metal, which passed, and by 20 (24%) in 14 with one, which missed. Its 16 rates of abstraction are off threefold on average, which passed. Its 12 other rates are off twentyfold, and their changes between like cases by 106%, which missed. The worst are its only two of transition metals: Ti(NMe2)4 with NH3 is ten million times too slow, for no known reason, and Fe(CO)4 with H2, which changes spin, 20,000 times too fast. Its 20 activation energies are off by 7 kJ/mol (42%), which missed. In that order CCSD(T), which lacks that Ti case, is off by 6%, 16%, elevenfold, eightfold and 21%. Four more cases have no calculated rate. Nearly all the rates are of silanes and germanes, and none is of Mo, W, Ru, Rh or Ir, nor of an exchange between centres, a silylation, an addition to an oxo or a transfer of O."], "members": [{"member": "SiH3N(CH3)2 + GeH2 → CH3N(CH3)SiH2GeH3", "note": "Its own record has doubts.", "ωB97M-V": -164.6, "PW6B95-D3(BJ)": -169.4, "PBE0-D3(BJ)": -188.7, "r²SCAN-D4": -192.4}, {"member": "SiH3N(CH3)2 + SiCl2 → CH3N(CH3)SiH2SiHCl2", "note": "Its own record has doubts.", "ωB97M-V": -128.2, "PW6B95-D3(BJ)": -139.0, "PBE0-D3(BJ)": -156.6, "r²SCAN-D4": -155.0}, {"member": "SiH3N(CH3)2 + SiF2 → CH3N(CH3)SiH2SiHF2", "note": "Its own record has doubts.", "ωB97M-V": -102.6, "PW6B95-D3(BJ)": -118.1, "PBE0-D3(BJ)": -135.1, "r²SCAN-D4": -138.1}, {"member": "SiH3N(CH3)2 + SiH2 → CH3N(CH3)SiH2SiH3", "note": "Its own record has doubts.", "ωB97M-V": -214.6, "PW6B95-D3(BJ)": -229.2, "PBE0-D3(BJ)": -243.8, "r²SCAN-D4": -246.9}, {"member": "SiH3N(CH3)2 + SiHCl → CH3N(CH3)SiH2SiH2Cl", "note": "Its own record has doubts.", "ωB97M-V": -174.0, "PW6B95-D3(BJ)": -185.8, "PBE0-D3(BJ)": -202.6, "r²SCAN-D4": -203.8}], "agreement": {"margin": 4.0, "all methods": {"on_each_member's_sign": {"agree": 5, "disagree": 0}, "on_each_pair's_order": {"agree": 10, "disagree": 0}}, "PW6B95-D3(BJ) against ωB97M-V": {"on_each_member's_sign": {"agree": 5, "disagree": 0}, "on_each_pair's_order": {"agree": 10, "disagree": 0}, "mean_difference": -11.5, "mean_absolute_difference_as_percent_of_the_mean_size": 7.3, "mean_absolute_difference_in_changes_between_members_as_percent_of_their_mean_size": 9.3}, "PBE0-D3(BJ) against ωB97M-V": {"on_each_member's_sign": {"agree": 5, "disagree": 0}, "on_each_pair's_order": {"agree": 10, "disagree": 0}, "mean_difference": -28.6, "mean_absolute_difference_as_percent_of_the_mean_size": 18.2, "mean_absolute_difference_in_changes_between_members_as_percent_of_their_mean_size": 6.5}, "r²SCAN-D4 against ωB97M-V": {"on_each_member's_sign": {"agree": 5, "disagree": 0}, "on_each_pair's_order": {"agree": 10, "disagree": 0}, "mean_difference": -30.4, "mean_absolute_difference_as_percent_of_the_mean_size": 19.4, "mean_absolute_difference_in_changes_between_members_as_percent_of_their_mean_size": 8.1}}}, {"quantity": "the enthalpy of the fastest path's highest saddle over the free reactants at 298 K, in kJ/mol", "methods_and_checks": ["Single points in def2-TZVPD in PySCF, on ωB97X-D3(BJ) structures (or in a few cases ωB97X-V's) that the learned potential OrbMol-v2 proposed, with harmonic thermal terms. Each is one reaction of free molecules in the gas, which was listed by rule, and the pair may react faster in another way. Against measurements on small molecules, ωB97M-V missed three of our five marks. Its reaction enthalpies are off by 7 kJ/mol on average (8%) in 27 cases with no transition metal, which passed, and by 20 (24%) in 14 with one, which missed. Its 16 rates of abstraction are off threefold on average, which passed. Its 12 other rates are off twentyfold, and their changes between like cases by 106%, which missed. The worst are its only two of transition metals: Ti(NMe2)4 with NH3 is ten million times too slow, for no known reason, and Fe(CO)4 with H2, which changes spin, 20,000 times too fast. Its 20 activation energies are off by 7 kJ/mol (42%), which missed. In that order CCSD(T), which lacks that Ti case, is off by 6%, 16%, elevenfold, eightfold and 21%. Four more cases have no calculated rate. Nearly all the rates are of silanes and germanes, and none is of Mo, W, Ru, Rh or Ir, nor of an exchange between centres, a silylation, an addition to an oxo or a transfer of O."], "members": [{"member": "SiH3N(CH3)2 + SiCl2 → CH3N(CH3)SiH2SiHCl2", "note": "Its own record has doubts.", "ωB97M-V": 38.0, "PW6B95-D3(BJ)": 20.4, "PBE0-D3(BJ)": 6.7, "r²SCAN-D4": 3.6}, {"member": "SiH3N(CH3)2 + SiF2 → CH3N(CH3)SiH2SiHF2", "note": "Its own record has doubts.", "ωB97M-V": 76.0, "PW6B95-D3(BJ)": 55.2, "PBE0-D3(BJ)": 42.5, "r²SCAN-D4": 34.8}, {"member": "SiH3N(CH3)2 + SiHCl → CH3N(CH3)SiH2SiH2Cl", "note": "Its own record has doubts.", "ωB97M-V": -23.9, "PW6B95-D3(BJ)": -40.5, "PBE0-D3(BJ)": -53.6, "r²SCAN-D4": -58.2}], "agreement": {"margin": 4.0, "all methods": {"on_each_member's_sign": {"agree": 2, "disagree": 0, "too_close_to_tell": 1}, "on_each_pair's_order": {"agree": 3, "disagree": 0}}, "PW6B95-D3(BJ) against ωB97M-V": {"on_each_member's_sign": {"agree": 3, "disagree": 0}, "on_each_pair's_order": {"agree": 3, "disagree": 0}, "mean_difference": -18.3, "mean_absolute_difference_as_percent_of_the_mean_size": 39.9, "mean_absolute_difference_in_changes_between_members_as_percent_of_their_mean_size": 4.2}, "PBE0-D3(BJ) against ωB97M-V": {"on_each_member's_sign": {"agree": 3, "disagree": 0}, "on_each_pair's_order": {"agree": 3, "disagree": 0}, "mean_difference": -31.5, "mean_absolute_difference_as_percent_of_the_mean_size": 68.5, "mean_absolute_difference_in_changes_between_members_as_percent_of_their_mean_size": 3.8}, "r²SCAN-D4 against ωB97M-V": {"on_each_member's_sign": {"agree": 2, "disagree": 0, "too_close_to_tell": 1}, "on_each_pair's_order": {"agree": 3, "disagree": 0}, "mean_difference": -36.6, "mean_absolute_difference_as_percent_of_the_mean_size": 79.7, "mean_absolute_difference_in_changes_between_members_as_percent_of_their_mean_size": 6.9}}}]}